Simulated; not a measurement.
{"formula": "Y3CBr5", "space_group": "P-1", "property": "effective masses", "method": {"name": "r²SCAN+rVV10 without spin–orbit coupling or phonons, as the bare bands' conductivity masses, averaged over each edge's carriers at 300 K", "program": "The DFT code and BoltzTraP2 26.3.1", "known_error": "In our tests against HSE06 with spin–orbit coupling, r²SCAN's mean masses were 8% off for the electrons of 12 semiconductors and 13% off for the holes of nine, which were mostly too light."}, "notes": ["A carrier's mass is the harmonic mean over directions.", "The distance to the next band is the least at one k-point, among the states within 0.1 eV of the edge.", "Coordinates of k are in the reciprocal axes of the conventional cell."], "caution": "The crystal's structure or ground state is in some doubt; see the notes after the results.", "structure": {"cell": {"a": 7.234, "b": 8.683, "c": 8.786, "alpha": 107.65, "beta": 96.97, "gamma": 105.23}, "sites": [["Y", "2i", 0.025, 0.2201, 0.4177], ["Y", "2i", 0.1094, 0.5414, 0.2678], ["Y", "2i", 0.3948, 0.6505, 0.6974], ["C", "2i", 0.0978, 0.5337, 0.5463], ["Br", "2i", 0.0926, 0.8736, 0.319], ["Br", "2i", 0.1805, 0.2262, 0.137], ["Br", "2i", 0.2594, 0.5864, 0.9688], ["Br", "2i", 0.3553, 0.9722, 0.7818], ["Br", "2i", 0.4551, 0.3116, 0.5909]], "relaxed_in": "r²SCAN+rVV10", "starting_structure": "a guess, made by putting other elements into another crystal's structure, and relaxing or resizing it with learned potentials"}, "values": {"electron_mass_mₑ": 1.8, "electron_masses_by_direction_mₑ": {"at 10° from a": 0.8, "at 8° from b": 3.2, "at 6° from the normal to the ab plane": 10}, "electron_density_of_states_mass_mₑ": 2.8, "effective_density_of_conduction_states_at_300_K_per_cm3": 1.2e+20, "conduction_bottom_at": "zone-boundary point k = (0.5, 0, −0.5)", "distance_to_the_next_conduction_band_eV": 0.54, "hole_mass_mₑ": 1.1, "hole_masses_by_direction_mₑ": {"at 11° from b": 0.47, "at 22° from the normal to the ab plane": 2.9, "at 8° from the normal to the bc plane": 6.6}, "hole_density_of_states_mass_mₑ": 1.8, "effective_density_of_valence_states_at_300_K_per_cm3": 6.3e+19, "valence_top_at": "zone-boundary point k = (0.5, −0.5, 0)", "distance_to_the_next_valence_band_eV": 1.5}, "ground_state": {"method": "r²SCAN+rVV10", "program": "dft", "energy_above_hull_meV_per_atom": 0, "magnetic_order": "none"}, "notes_on_the_results": {"notes": ["The remaining notes are on the crystal's structure and ground state.", "At its size, the gap in r²SCAN+rVV10 is typically 20 to 40% too narrow, by our tests, and can be under half the real one."]}, "run_times": {"this_property": ["r²SCAN+rVV10 single point with band energies, 5 runs (18 atoms, 60 k-points): from 8 s (bands at 62 k-points) to 37 s (bands at 320 k-points) on 16 vCPUs, summing to 1.9 min.", "BoltzTraP2, band interpolation and Boltzmann transport (18 atoms, 2 bands, 581 irreducible k-points): 4 s on 4 vCPUs (AMD EPYC).", "Together these used 30 vCPU-minutes."]}}